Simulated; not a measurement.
{"material": "P6/mmm SrAg₅(10-10) on Pnma SnS(100)", "family": "metals on semiconductors and insulators", "design": {"substrate": "SnS", "film": "SrAg5", "fit": 1}, "method": "One abrupt interface between two stoichiometric slabs in vacuum, at 0 K, with the film strained to the substrate. Indices are on the axes of each space group's standard setting. Each crystal was relaxed beforehand in r²SCAN+rVV10 in VASP. The learned potential PET-MAD ranked its faces and endings, and with D3 chose the arrangement, and but for magnetic metals and some other magnets set the film's thinning and inner displacements and each slab's far face, which DFT holds as they are. r²SCAN+rVV10 in our DFT code (PAW, 480 eV, dipole correction) relaxed up to 6 Å on each side of the interface, and the same atoms of each slab alone, for up to three pairs of endings. The values are those of the pair with the highest work of separation less the cost of its two cuts, which is the potential's less what the bare slabs gain in DFT. Band edges are those of the unstrained bulk crystals in HSE06, plus any spin–orbit shift, lined up by the atoms' potentials in each slab's middle, and followed to the interface along any field there. The spin–orbit shifts of SnS are from r²SCAN in VASP.", "check_against_measurements": {"summary": "The barriers were compared with published measurements on 249 pairs, whatever face was measured and with a pair's two barriers related by its measured gap, and were 0.45 eV off for electrons and 0.53 for holes (root mean square), with the largest misses on wide gaps. Their differences between two substrates under one metal beat predicting none, though for electrons only narrowly without the gaps of over 5 eV, but those between two metals on one substrate didn't: they were 0.44 eV off against 0.38, though 70% of those measured at 0.2 eV or more had the right sign. The works were compared with those of 62 pairs, mostly from liquid drops on ceramics or glass and then raised by 28% (the median by which the solid metals' calculated surface energies exceed their liquids' measured surface tensions), and were 0.76 J/m² too high on average, most of all on nitrides, SiC and diamond, and their differences were worse than predicting none (1.04 against 0.54 J/m²). The dipole is unchecked. Where two metals' barriers were calculated to differ by 0.65 eV or more, the measured difference was typically a third of that, so a ranking of metals is the calculation's, and may not hold in real contacts. The 25 electron barriers that were calculated at 0.6 eV or less, with 1.5 eV or more for holes, were 0.5 eV too low on average. About a fifth of the library was added after this comparison: most of its magnets, ordered alloys and semimetals, every crystal of over 24 atoms, and those with Pr, Nd or a noble gas. Eleven electron barriers with those metals, seven of them Cr's, were then 0.77 eV off, or 0.43 without Cr on BN, which was 2.2 eV too low. Three more were stopped unfinished.", "properties": {"electron barrier": {"bar": "missed, with an error in a change of substrate of 0.63 eV, against a bar of 0.40 and 1.31 for predicting no change", "least_change_taken_as_resolved": "0.65 eV"}, "hole barrier": {"bar": "missed, with an error in a change of substrate of 0.80 eV, against a bar of 0.40 and 1.71 for predicting no change", "least_change_taken_as_resolved": "0.8 eV"}}, "failed": {"a barrier's change between two metals on one substrate": "an error of 0.44 eV, against a bar of 0.40 and 0.38 for predicting no change", "work of separation": "an error in a change of 1.04 J/m², against a bar of 0.45 and 0.54 for predicting no change"}}, "known_limit": "Against measurements of liquid metals on crystals with a gap, this method's works of separation did worse than predicting no change. They are those of ideal, clean faces, and can be many times the measured ones, above all on diamond, SiC and nitrides.", "warnings": ["Nothing tests how far the two crystals would react in time, or whether this interface could be grown. Other faces, endings or oxygen contents can give very different values."], "caution": "Some of these results are doubtful; see the notes after them.", "substrate": {"formula": "SnS", "space_group": "Pnma", "lattice_lengths_A": [11.164, 3.962, 4.426], "face": "(100)", "cells_in_the_ending": 1, "outer_planes_before_relaxing": "Sn, S at 0.3 Å, S at 2.6 Å, Sn at 2.9 Å", "on_the_relaxed_bare_face": "each element's outermost atom lies at a depth of 0.0 Å for Sn and 0.4 Å for S", "hse06_gap_eV": 1.13, "r2scan_rvv10_gap_without_spin_orbit_coupling_eV": 1.05, "spin_orbit_coupling_included": true, "bare_ionisation_energy_eV": 4.7, "bare_electron_affinity_eV": 3.57}, "film": {"formula": "SrAg5", "space_group": "P6/mmm", "lattice_lengths_A": [5.697, 5.697, 4.548], "face": "(10-10)", "cells_in_the_ending": 1, "outer_planes_before_relaxing": "SrAg, Ag at 1.6 Å, Ag₂ at 2.5 Å", "on_the_relaxed_bare_face": "each element's outermost atom lies at a depth of 0.0 Å for Ag and 0.1 Å for Sr", "note": "The lattice lengths are the unstrained crystal's, and the bare levels the strained film's.", "bare_work_function_eV": 3.15}, "fit": "2 cells of SrAg₅(10-10) on 3 of SnS(100), with [0001] along [001], in 52.6 Å² and 84 atoms; the film is strained by +4.3% and −2.7% in the plane and +0.0% along its normal", "values": {"electron_barrier_eV": 0.09, "hole_barrier_eV": 1.04, "work_of_separation_J_per_m2": 0.93, "shortest_distance_across_A": 2.76, "interface_dipole_eV": -0.52}, "standard_errors": {}, "definitions": {"electron_barrier_eV": "The substrate's conduction edge less the Fermi level.", "hole_barrier_eV": "The Fermi level less the substrate's valence edge.", "work_of_separation_J_per_m2": "The energy to part the interface into two relaxed slabs, with the film still strained.", "shortest_distance_across_A": "The shortest distance between an atom of the substrate and one of the film.", "interface_dipole_eV": "How far joining raises the film's levels against the substrate's, from where a common vacuum level puts them."}, "search": ["the learned potential PET-MAD, with D3's dispersion, relaxed 32 placings of 2 pairs of endings, and has a work of separation of 1.07 J/m² for this one", "SnS ends, before relaxing and in one cell of its face, in Sn, S at 0.3 Å, S at 2.6 Å, Sn at 2.9 Å", "SrAg₅ ends, before relaxing and in one cell of its face, in SrAg, Ag at 1.6 Å, Ag₂ at 2.5 Å"], "other_endings": ["in the same DFT with SrAg₅ ending in Ag, Ag₂ at 0.8 Å, Ag at 1.6 Å, which ranks 0.12 J/m² behind: electron barrier 0.30 eV, hole barrier 0.83 eV, dipole +0.28 eV and work of separation 0.81 J/m², with a bare work function of 4.16 eV for SrAg₅ and Ag–S nearest across (its joined cell's furthest atom, of Ag, moved 0.19 Å)"], "bonding": "shortest distance across 2.76 Å (Ag–Sn, the film's atom first); contacts within 1.17 times their covalent radii and 0.7 Å of both atoms' shortest: Ag–Sn 3.8 per nm² at 2.76–2.77 Å, Sr–S 5.7 per nm² at 2.97–3.50 Å, Sr–Sn 3.8 per nm² at 3.46–3.50 Å", "structure": {"cell_A": [[0.0, 4.426, 0.0], [-11.887, 0.0, 0.0], [0.0, 0.0, 50.4]], "symbols": "Sn S S Sn Sn S S Sn Sn S S Sn Sn S S Sn Sn S S Sn Sn S S Sn Sn S S Sn Sn S S Sn Sn S S Sn Sn S S Sn Sn S S Sn Sn S S Sn Ag Ag Ag Ag Sr Ag Ag Ag Ag Ag Sr Ag Ag Ag Ag Ag Sr Ag Ag Ag Ag Ag Sr Ag Ag Ag Ag Ag Sr Ag Ag Ag Ag Ag Sr Ag", "substrate_atoms": 48, "positions_from_the_learned_potential_A": [[-4.96, 3.97, 7.58], [-6.94, 2.23, 7.94], [-4.96, 0.01, 10.14], [-6.94, 1.74, 10.49], [-4.95, 2.77, 13.19], [-6.93, 0.07, 13.53], [-4.95, 2.28, 15.78], [-6.93, 0.56, 16.12], [-4.95, 3.87, 18.77], [-6.93, 2.14, 19.12], [-4.95, 4.36, 21.36], [-6.93, 1.66, 21.71], [-4.93, 2.71, 24.31], [-6.93, 0.03, 24.67], [-5.01, 2.22, 26.98], [-6.93, 0.41, 27.15], [-1.0, 3.97, 7.58], [-2.98, 2.23, 7.94], [-1.0, 0.01, 10.14], [-2.98, 1.74, 10.49], [-0.99, 2.77, 13.19], [-2.97, 0.07, 13.53], [-0.99, 2.28, 15.78], [-2.97, 0.56, 16.12], [-0.99, 3.87, 18.77], [-2.97, 2.14, 19.12], [-0.99, 4.36, 21.36], [-2.97, 1.66, 21.71], [-0.98, 2.76, 24.33], [-2.98, 0.04, 24.76], [-0.98, 2.22, 27.04], [-3.02, 0.49, 27.34], [-8.92, 3.97, 7.58], [-10.9, 2.23, 7.94], [-8.92, 0.01, 10.14], [-10.91, 1.74, 10.49], [-8.91, 2.77, 13.19], [-10.9, 0.07, 13.53], [-8.91, 2.28, 15.78], [-10.9, 0.56, 16.12], [-8.91, 3.87, 18.77], [-10.9, 2.14, 19.12], [-8.91, 4.36, 21.36], [-10.9, 1.66, 21.71], [-8.93, 2.71, 24.3], [-10.88, 0.04, 24.76], [-8.85, 2.23, 26.97], [-10.83, 0.49, 27.34], [-6.91, 2.61, 42.82], [-5.49, 0.4, 42.02], [-2.38, 0.4, 42.02], [-3.93, 2.61, 41.46], [-6.9, 2.61, 39.69], [-3.93, 0.4, 39.7], [-3.93, 2.61, 38.08], [-2.45, 0.4, 37.26], [-5.42, 0.4, 37.26], [-0.96, 2.61, 36.44], [-3.93, 2.61, 34.79], [-6.9, 0.4, 34.79], [-6.91, 2.61, 33.14], [-5.47, 0.39, 32.26], [-2.45, 0.4, 32.37], [-3.95, 2.61, 31.59], [-6.89, 2.61, 29.83], [-3.84, 0.39, 29.95], [-0.96, 2.61, 42.82], [-11.44, 0.4, 42.02], [-8.32, 0.4, 42.02], [-9.88, 2.61, 41.46], [-0.96, 2.61, 39.69], [-9.88, 0.4, 39.7], [-9.88, 2.61, 38.08], [-8.39, 0.4, 37.26], [-11.36, 0.4, 37.26], [-6.9, 2.61, 36.44], [-9.88, 2.61, 34.79], [-0.96, 0.4, 34.79], [-0.97, 2.61, 33.18], [-11.36, 0.4, 32.39], [-8.35, 0.39, 32.26], [-9.86, 2.61, 31.58], [-0.96, 2.69, 29.97], [-10.02, 0.39, 29.95]], "relaxed_positions_A": [[-4.96, 3.97, 7.58], [-6.94, 2.23, 7.94], [-4.96, 0.01, 10.14], [-6.94, 1.74, 10.49], [-4.95, 2.77, 13.19], [-6.93, 0.07, 13.53], [-4.95, 2.28, 15.78], [-6.93, 0.56, 16.12], [-4.95, 3.87, 18.77], [-6.93, 2.14, 19.12], [-4.95, 4.36, 21.36], [-6.93, 1.66, 21.71], [-4.91, 2.73, 24.34], [-6.93, 0.03, 24.67], [-4.99, 2.24, 26.99], [-6.93, 0.44, 27.15], [-1.0, 3.97, 7.58], [-2.98, 2.23, 7.94], [-1.0, 0.01, 10.14], [-2.98, 1.74, 10.49], [-0.99, 2.77, 13.19], [-2.97, 0.07, 13.53], [-0.99, 2.28, 15.78], [-2.97, 0.56, 16.12], [-0.99, 3.87, 18.77], [-2.97, 2.14, 19.12], [-0.99, 4.36, 21.36], [-2.97, 1.66, 21.71], [-0.99, 2.81, 24.38], [-2.99, 0.06, 24.68], [-0.99, 2.25, 27.09], [-3.02, 0.46, 27.37], [-8.92, 3.97, 7.58], [-10.9, 2.23, 7.94], [-8.92, 0.01, 10.14], [-10.91, 1.74, 10.49], [-8.91, 2.77, 13.19], [-10.9, 0.07, 13.53], [-8.91, 2.28, 15.78], [-10.9, 0.56, 16.12], [-8.91, 3.87, 18.77], [-10.9, 2.14, 19.12], [-8.91, 4.36, 21.36], [-10.9, 1.66, 21.71], [-8.96, 2.73, 24.34], [-10.87, 0.06, 24.68], [-8.88, 2.24, 26.98], [-10.84, 0.46, 27.37], [-6.91, 2.67, 42.9], [-5.5, 0.46, 42.09], [-2.38, 0.46, 42.09], [-3.94, 2.67, 41.54], [-6.91, 2.66, 39.76], [-3.94, 0.45, 39.77], [-3.94, 2.67, 38.15], [-2.45, 0.45, 37.33], [-5.42, 0.46, 37.33], [-0.97, 2.67, 36.51], [-3.94, 2.67, 34.86], [-6.91, 0.45, 34.86], [-6.91, 2.66, 33.19], [-5.46, 0.45, 32.34], [-2.45, 0.46, 32.43], [-3.96, 2.67, 31.63], [-6.9, 2.68, 29.83], [-3.86, 0.47, 30.0], [-0.97, 2.67, 42.9], [-11.44, 0.46, 42.09], [-8.32, 0.46, 42.09], [-9.88, 2.67, 41.54], [-0.96, 2.66, 39.76], [-9.88, 0.45, 39.77], [-9.88, 2.67, 38.15], [-8.39, 0.45, 37.33], [-11.37, 0.46, 37.33], [-6.91, 2.67, 36.51], [-9.88, 2.67, 34.86], [-0.97, 0.45, 34.86], [-0.96, 2.67, 33.24], [-11.36, 0.46, 32.43], [-8.36, 0.45, 32.33], [-9.85, 2.67, 31.63], [-0.97, 2.82, 30.0], [-9.97, 0.47, 29.99]], "largest_force_eV_per_A": 0.018}, "notes_on_the_results": {"warnings": ["The comparison with measurements had no search of the whole zone, and took every spin–orbit shift from r²SCAN, so it doesn't test how the edges of SnS are found here."]}, "run_times": ["structure search with the learned potential PET-MAD and D3 (84 atoms): 168 s on 16 vCPUs (AMD EPYC).", "r²SCAN+rVV10 potentials and edges of a bulk crystal in our DFT code (8 atoms): 8 s on 16 vCPUs (Intel Xeon).", "HSE06 band edges of a bulk crystal in our DFT code (8 atoms): 20 s on 16 vCPUs (Intel Xeon).", "r²SCAN+rVV10 relaxation of a slab in our DFT code, 5 runs (36 to 84 atoms): 29 to 241 s each on 16 vCPUs (AMD EPYC, Intel Xeon).", "r²SCAN+rVV10 single point of a slab in our DFT code, 5 runs (36 to 84 atoms): 51 to 240 s each on 16 vCPUs (Intel Xeon).", "HSE06 band edges of SnS, at listed points and over the zone, in our DFT code (8 atoms): 13 s on 16 vCPUs (AMD EPYC)."]}